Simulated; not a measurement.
{"property": "nucleation of a metal on a surface: a small cluster, flat against heaped", "metal": "Re", "atoms": 4, "substrate": "Mo(110)", "series": ["Re clusters on Mo(110), by the number of atoms", "Clusters of 4 atoms on Mo(110), by the metal", "Clusters of 4 Re atoms, by the substrate"], "slab": "The slab was cut from the bulk crystal, and its lowest 48 atoms are held. Its cell has 96 atoms.", "method": "Plane-wave PAW DFT, with a dipole correction, a 3×3 k-mesh and 0.15 eV of Gaussian smearing, from which the energies are extrapolated to none. r²SCAN+rVV10 (cutoff 450 eV) chose the structures. RPBE (420 eV) and PBEsol (420 eV) relaxed those again wherever they give a value, with no wider search. Each of these has its own lattice constant. In the DFT code each final energy had a search for lower electronic states with collinear spins, which doesn't try every magnetic order. There is no spin–orbit, zero-point or thermal term, and no vibrations were calculated. The free atom is in each method's lowest state, which needn't be the real atom's.", "search": "The learned potentials PET-MAD-S v1.6.0 and PET-OMat-S v1.0.0 (with D3) relaxed 216 random, grown and altered starts, and any that split or came within 4.3 Å of its periodic image was dropped. r²SCAN+rVV10 at 450 eV on a 2×2 k-mesh shifted off Γ began to relax 10 of their low structures, and went on with 5, of which 2 had the full settings. A potential also chose some of the relaxations' steps, but every structure here ends on DFT's own forces (at most 0.06 eV/Å, or 0.08 in the other relaxed methods).", "definitions": "A cluster is heaped if an atom sits on top of others, or stands over 1.2 Å above one and clearly further from the slab, so an upright one counts. Any other is called flat, and can be tilted, puckered or even three-dimensional. Either may be a saddle. One under which a bond of the slab has parted counts apart, as reacted. Reactions, alloying and defects weren't searched for. But for their difference, the energies are of the lower of flat and heaped, and a positive binding is a gain.", "known_errors": "This method missed our own marks against measurements. In r²SCAN+rVV10, dimers' binding on metals had a median error of 47% (0.09 eV; always guessing the measured median gives 34%), too strong in 6 of 14, with the right sign in 10 of 11 changes over 0.1 eV. Lone atoms' binding, nearly all on metals, had a median error of 26% (0.53 eV; always guessing the measured median gives 15%), too strong in 21 of 26, with the right sign in 48 of 62 changes over 0.1 eV. Whether the flat cluster of six is the lower gave the observed wetting in 50 of 59 pairs, and wrongly said 'wets' in 9 and 'does not wet' in 0, while guessing that metals alone are wetted gets 50. No nitride, silica or passivated face was among these. A search of twice the effort from another seed, on 25 random pairs of this sort, ended over 0.1 eV lower for 8 of 129 structures and as much higher for 1 (by at most 1.2 eV, or 11% of that one's binding against free atoms). It found 6 forms that the first hadn't, and missed 3. With a denser mesh (and a metal one layer thicker) or a wider sheet, the binding per atom of 12 clusters of four against free atoms moved by at most 0.09 eV (2%). Heaped less flat moved by at most 0.11 eV (10% of its mean size), but for one case whose new search missed the lowest heap, by 2.0 eV.", "energies_eV": {"heaped less flat, for the whole cluster (positive if flat is lower)": {"r²SCAN+rVV10": 2.25, "RPBE": 1.84, "PBEsol": 2.21}, "binding per atom, against lone adatoms": {"r²SCAN+rVV10": 0.35, "RPBE": 0.25, "PBEsol": 0.39}, "binding of the last atom, against a lone adatom": {"r²SCAN+rVV10": 0.77, "RPBE": 0.56, "PBEsol": 0.87}, "energy per atom over the bulk metal": {"r²SCAN+rVV10": 1.11, "RPBE": 0.92, "PBEsol": 1.1}, "binding per atom, against free atoms": {"r²SCAN+rVV10": 6.85, "RPBE": 6.12, "PBEsol": 7.69}, "binding against two clusters, of 2 and 2 atoms": {"r²SCAN+rVV10": 1.15, "RPBE": 0.91, "PBEsol": 1.23}}, "agreement_on_the_sign": {"heaped less flat, for the whole cluster (positive if flat is lower)": "all 3 methods agree", "binding per atom, against lone adatoms": "all 3 methods agree"}, "structures_in_r²SCAN+rVV10": {"surface_cell_ang": [[10.89, -7.7], [7.26, 10.27]], "flat": {"shape": "planar", "raised_atoms": 0, "distances_between_neighbours_ang": [2.47, 2.47, 2.47, 2.47, 3.29], "each_atom's_nearest_in_the_slab_ang": ["Mo 2.47, Mo 2.58", "Mo 2.47, Mo 2.58", "Mo 2.54, Mo 2.54, Mo 2.72", "Mo 2.54, Mo 2.54, Mo 2.72"], "heights_over_the_clean_slab's_highest_atom_but_H_ang": [1.99, 1.99, 2.0, 2.0], "largest_move_of_a_slab_atom_but_H_ang": 0.12, "bader_charge_e": -1.37, "atoms'_Hirshfeld_moments_muB": [0.0, 0.0, 0.0, 0.0], "moment_of_the_cell_muB": 0.0, "work_function_eV": 4.53, "binding_within_the_cluster_lifted_off_and_frozen_eV": 10.34, "binding_of_that_frozen_cluster_to_the_slab_eV": 17.07, "distance_to_its_periodic_image_ang": 9.3, "atoms_from_its_middle_ang": ["Re -0.95 -1.34 -0.01", "Re 0.95 1.34 -0.01", "Re 1.51 -1.07 0.01", "Re -1.51 1.07 0.01"], "nearest_slab_atoms_ang": ["Mo -1.82 -2.58 -1.96", "Mo 1.82 2.58 -1.96", "Mo -2.78 0.00 -1.91", "Mo -0.92 2.62 -1.91", "Mo 0.92 -2.62 -1.91", "Mo 2.78 0.00 -1.91", "Mo 0.00 0.00 -1.99", "Mo -3.60 2.55 -1.88", "Mo 3.60 -2.55 -1.88"]}, "heaped": {"shape": "three-dimensional", "raised_atoms": 1, "distances_between_neighbours_ang": [2.4, 2.4, 2.4, 2.91, 2.91, 2.95], "each_atom's_nearest_in_the_slab_ang": ["Mo 3.83", "Mo 2.44, Mo 2.49, Mo 2.59", "Mo 2.47, Mo 2.47, Mo 2.63", "Mo 2.44, Mo 2.49, Mo 2.59"], "heights_over_the_clean_slab's_highest_atom_but_H_ang": [3.61, 1.86, 2.01, 1.86], "largest_move_of_a_slab_atom_but_H_ang": 0.2, "bader_charge_e": -0.94, "atoms'_Hirshfeld_moments_muB": [0.0, 0.0, 0.0, 0.0], "moment_of_the_cell_muB": 0.0, "work_function_eV": 4.35, "binding_within_the_cluster_lifted_off_and_frozen_eV": 9.49, "binding_of_that_frozen_cluster_to_the_slab_eV": 15.67, "distance_to_its_periodic_image_ang": 9.6, "atoms_from_its_middle_ang": ["Re -0.08 0.05 1.27", "Re -1.51 -0.74 -0.48", "Re 1.39 -0.98 -0.32", "Re 0.20 1.67 -0.48"], "nearest_slab_atoms_ang": ["Mo -1.08 0.76 -2.35", "Mo -0.03 -1.86 -2.14", "Mo 1.74 0.65 -2.14", "Mo -2.89 -1.91 -2.32", "Mo 0.84 3.36 -2.32", "Mo 2.78 -1.97 -2.32", "Mo -3.75 0.66 -2.27", "Mo -1.87 3.32 -2.27"]}}, "lone_adatom": {"binding_against_the_free_atom_eV": {"r²SCAN+rVV10": 6.51, "RPBE": 5.87, "PBEsol": 7.3}, "in_r²SCAN+rVV10": {"each_atom's_nearest_in_the_slab_ang": ["Mo 2.37, Mo 2.37"], "heights_over_the_clean_slab's_highest_atom_but_H_ang": [1.78], "largest_move_of_a_slab_atom_but_H_ang": 0.12, "bader_charge_e": -0.56, "atoms'_Hirshfeld_moments_muB": [0.0], "moment_of_the_cell_muB": 0.0, "work_function_eV": 4.53}}, "free_atom's_unpaired_electrons": {"r²SCAN+rVV10": 5.0, "RPBE": 5.0, "PBEsol": 5.0}, "bulk_metal_cohesive_energy_eV": {"r²SCAN+rVV10": 7.96, "RPBE": 7.04, "PBEsol": 8.79}, "clean_slab_in_r²SCAN+rVV10": {"work_function_eV": 4.75}, "other_runs": "Those of the lone adatom, the clean slab and the other references are in this pair's record of two atoms, and each smaller cluster's in its own.", "run_times": ["search for a cluster's structures on the learned potential PET-MAD-S v1.6.0 (100 atoms): 300 s on 8 vCPUs (Intel Xeon).", "search for a cluster's structures on the learned potential PET-OMat-S v1.0.0 (100 atoms): 407 s on 8 vCPUs (AMD EPYC).", "r²SCAN+rVV10 points of a first look at a cluster (first steps chosen on PET-MAD-S v1.6.0, corrected to them), in the DFT code, 5 runs (100 atoms): 31 to 41 s each on one H100.", "r²SCAN+rVV10 points of a first look at a cluster (first steps chosen on PET-OMat-S v1.0.0, corrected to them), in the DFT code, 5 runs (100 atoms): 27 to 43 s each on one H100.", "r²SCAN+rVV10 points that relax a cluster (first steps chosen on PET-MAD-S v1.6.0, corrected to them), in the DFT code, 4 runs (100 atoms): 20 to 40 s each on one H100.", "r²SCAN+rVV10 points that relax a cluster (first steps chosen on PET-OMat-S v1.0.0, corrected to them), in the DFT code (100 atoms): 29 s on one H100.", "r²SCAN+rVV10 points that relax a cluster, with the search for lower states (first steps chosen on PET-MAD-S v1.6.0, corrected to them), in the DFT code, 2 runs (100 atoms): 73 to 81 s each on one H100.", "RPBE points that relax a cluster, with the search for lower states (first steps chosen on PET-MAD-S v1.6.0, corrected to them), in the DFT code, 2 runs (100 atoms): 32 to 41 s each on one H100.", "PBEsol points that relax a cluster, with the search for lower states (first steps chosen on PET-MAD-S v1.6.0, corrected to them), in the DFT code, 2 runs (100 atoms): 37 to 53 s each on one H100.", "r²SCAN+rVV10 single points of a cluster lifted off its slab, with the search for lower states, in the DFT code, 2 runs (4 atoms): 17 s each on one H100."]}